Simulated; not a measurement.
{"formula": "Ag2PO4", "space_group": "P-1", "property": "Bader charges", "method": {"name": "r²SCAN, with Bader's analysis of the density", "program": "our DFT code", "known_error": "In our tests on over 100 crystals, our DFT code's and VASP's mean charges of an element differed by 0.01 e in the median, and by about 0.3 e at most, in perchlorates, where our DFT code's match a calculation with all the electrons."}, "notes": ["Sites are numbered by element in the order of the structure's list, and are given only where an element's atoms differ by 0.05 e or more.", "A Bader charge is not an oxidation state: in a salt it's usually smaller, and in an alloy it also counts how the atoms share the space.", "Our own script averages the atoms' charges, and gives any maximum of the density on a bond between two like atoms of a non-metal or metalloid to those atoms.", "The remaining notes are on the crystal's structure and ground state.", "r²SCAN can choose the wrong magnetic order, or give one to a crystal that really has none."], "caution": "The crystal's structure or ground state is in some doubt; see the notes after the results.", "structure": {"cell": {"a": 6.482, "b": 6.544, "c": 9.754, "alpha": 69.01, "beta": 78.73, "gamma": 84.29}, "sites": [["Ag", "2i", 0.0348, 0.1149, 0.2226], ["Ag", "2i", 0.2022, 0.3085, 0.4938], ["Ag", "2i", 0.4082, 0.1689, 0.8484], ["Ag", "2i", 0.4545, 0.6152, 0.8595], ["P", "2i", 0.1349, 0.715, 0.1197], ["P", "2i", 0.2865, 0.8064, 0.499], ["O", "2i", 0.0911, 0.2619, 0.8084], ["O", "2i", 0.1347, 0.6464, 0.488], ["O", "2i", 0.1561, 0.7303, 0.9542], ["O", "2i", 0.2126, 0.0424, 0.4079], ["O", "2i", 0.2358, 0.4939, 0.2054], ["O", "2i", 0.2621, 0.9083, 0.1206], ["O", "2i", 0.2729, 0.7907, 0.661], ["O", "2i", 0.5079, 0.7546, 0.4278]], "relaxed_in": "r²SCAN", "starting_structure": "a guess, made by putting other elements into another crystal's structure, and relaxing or resizing it with learned potentials"}, "values": {"mean_charges_e": {"Ag": 0.89, "P": 3.85, "O": -1.41}, "charges_of_unlike_sites_e": {"Ag1": 0.99, "Ag2": 1.1, "Ag3": 0.75, "Ag4": 0.72, "O1": -1.47, "O2": -1.36, "O3": -1.39, "O4": -1.37, "O5": -1.43, "O6": -1.4, "O7": -1.43, "O8": -1.41}, "mean_basin_volumes_Å3": {"Ag": 18.2, "P": 2.9, "O": 13.8}}, "ground_state": {"method": "r²SCAN", "program": "our DFT code", "energy_above_hull_meV_per_atom": 23, "magnetic_order": "antiferromagnetic"}, "notes_on_the_results": {"notes": ["The remaining notes are on the crystal's structure and ground state.", "The crystal lies 23 meV per atom above another structure of this formula, one built by analogy with a form of Ag₂SO₄, in space group Fddd.", "Without a U, the gap in r²SCAN of a compound with moments on an open d shell can be several times too narrow."]}, "run_times": {"this_property": ["Our DFT code, r²SCAN single point with Bader charges (28 atoms, 120 k-points, spin-polarised): 3.7 min on 16 vCPUs (Intel Xeon)."]}}